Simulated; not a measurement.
{"property": "local vibrational modes of a defect", "host": "wurtzite ZnO", "formula": "ZnO", "defect": "Cu on a site of Zn paired with an interstitial H", "symbol": "Cu_Zn–H_i", "charge": "+1", "space_group_of_the_host": "P6_3mc", "series": ["Local modes of an interstitial H paired with another defect, in wurtzite ZnO", "Local modes of Cu_Zn–H_i in wurtzite ZnO, by charge", "Local modes of Cu_Zn–H_i(+1) across hosts"], "method": "Every value is calculated by DFT, and not measured, in the plane-wave PAW program VASP 6.6.1, and is in the meta-GGA r²SCAN unless it's under another method's name. The cell has 72 sites, on the lattice of r²SCAN in our DFT code, with one mean-value k-point, a cutoff of 500 eV and the PAW files Cu_GW, H_GW, O_GW_new and Zn_GW. Its charge has a uniform background, and its forces no correction for that. Each run began with a rough one in PBEsol, from neutral atoms, whose mismatch in charge can set off a BRMIX warning there. The form and spin that it starts from were the lowest at this charge in HSE06, in a search of many sites, shapes and spins in our DFT code, on an earlier build, in which this charge is stable for some Fermi levels. That leaves out states whose carrier spreads into the host's bands. Such a search misses a lower form in about 4% of cases. r²SCAN relaxed that start, and moved the light atom (H#1) by ±0.02 Å along three axes. The other force constants began as the perfect supercell's in r²SCAN, with guessed springs for new bonds. Those that a local mode needs were then calculated, by further moves along it, until at least 95% of it lay along calculated moves. That analysis is by our own code. To compare methods, the screened hybrid HSE06 and the GGAs PBEsol and RPBE were each set to relax the defect in that cell, and to move it there along the highest of those modes, up to three (only the highest of a degenerate set), allowing for a small change in their shape. All keep that one lattice. Each method's own would change its values. A stretch's anharmonic levels solve Schrödinger's equation on r²SCAN's curve along that mode alone. That leaves out its coupling to bends, rotation and the neighbours' own motion, which matters most for H between two atoms or in a strong hydrogen bond. There is no dispersion term, spin–orbit coupling, temperature or zero-point expansion of the lattice.", "lab_check": "For modes of H, r²SCAN passed a check against 43 measured lines, mostly stretches, in Si, Ge, III–V and II–VI compounds and oxides. Taking the anharmonic fundamental where one is given, it was 3.3% off on average and 12% at worst, and its changes between defects in one host were 15% off, with the right sign in all 61 that were over 3%. Ten of those stretches have only a harmonic value, which was 5% too high on average. With the same anharmonic shifts, HSE06 was about 4% off (mostly too high), PBEsol 6% (mostly too low) and RPBE 3%. Over both H and heavier atoms, 45 isotope shifts were 4.6% off. Most of the measured lines were read in abstracts, reviews and tables, and no mode in a gap of the host's bands was among them.", "known_error": "In 95 defects in oxides, nitrides and other crystals with wide gaps, a cell of about twice this size changed local modes by 0.5% on average and 2.6% at most, but for one that relaxed otherwise. A 2×2×2 k-mesh changed those of about 120 defects by 0.2% on average and 3% at most. Harder PAW files at 950 eV changed 115 defects' modes by 0.5% on average and 7% at most. Moving every atom changed three defects' by at most 0.2%. A mode near a band's edge can count as local in one cell and not in another, and one can be missed if it's weakly localised, above all in a gap, or if it lies mostly on a displaced neighbour. Under 1,000 cm⁻¹ HSE06's values, which come from its forces, are now and then rough. ", "definitions": "A local mode here lies outside the perfect crystal's phonon bands (over 1% above their top, or in a gap and 2.5% clear of them), and has at least 30% of its kinetic energy on the light atoms and their neighbours. The defect's other atoms may have modes of their own, which are given apart, and only where they were calculated and lie over 2% above the bands. The point group is that of the atoms within about 3 Å of the defect, to 0.05 Å. Modes that it makes degenerate are given as one, at their mean, since the cell's shape and its k-points can split them, and can lower the point group too. Wavenumbers are harmonic unless they're called anharmonic, and are for each element's commonest isotope. Whether a mode shows in infrared absorption or Raman scattering isn't calculated. A light atom's force constants and own wavenumbers are with every other atom held, along its three principal axes, and aren't lines of a spectrum. Its quartiles are those of the wavenumbers among which its kinetic energy along that axis is shared once all atoms move. Inside the host's bands these are rough, since they rest mostly on the perfect crystal's force constants, and are no sharp lines. A small v is a vacancy.", "structure_in_r²SCAN": {"shape": "One Cu lies 0.71 Å from a 4-fold site of Zn, with 3 O at 1.85 to 1.91 Å and 1 H at 1.95 Å. One H lies between the sites, with 1 O at 0.97 Å. Those two atoms are 1.95 Å apart.", "point_group": "Cs", "atoms_Å": {"H#1": "0.000 0.000 0.000", "O#2": "-0.782 -0.442 -0.374", "Cu#3": "1.655 0.970 0.370", "O#4": "1.096 0.649 2.170", "Zn#5": "-0.595 -0.332 -2.404"}, "largest_force_left_eV/Å": 0.007}, "electrons_in_r²SCAN": {"net_spin_μB": 1, "moments_in_the_atoms'_spheres_μB": {"Cu#3": 0.57, "O#4": 0.14}, "least_gap_within_one_spin_at_the_k_point_eV": 0.73, "energies_of_other_net_spins_above_it_unrelaxed_eV": {"3 μB": 2.25}}, "top_of_the_host's_phonon_bands_in_r²SCAN": "584 cm⁻¹, from the force constants of a perfect cell of 140 sites. Those lack the long-range field of the longest longitudinal optical waves, which may lie higher, or in a gap. Without that field a gap among the optical bands can also close, and a mode in it then isn't listed.", "local_modes": [{"r²SCAN_wavenumber_cm⁻¹": 3545, "degeneracy": 1, "lies": "507% above the host's phonon bands", "motion": "It mainly stretches O#2–H#1.", "shares_of_its_kinetic_energy": {"H#1": 0.94, "O#2": 0.06}, "moves_for_a_longest_of_1": {"H#1": "0.80 0.45 0.38", "O#2": "-0.05 -0.03 -0.02"}, "changes_of_bonds_with_those_moves": {"H#1–O#2": 1.06, "H#1–Cu#3": -0.98}, "direction_of_H#1's_move": "68° from the c axis", "isotopes_in_r²SCAN": [{"change": "D in place of H at H#1", "wavenumber_cm⁻¹": 2579, "shift_cm⁻¹": -966.7, "ratio_of_H's_to_D's": 1.375}, {"change": "¹⁸O in place of ¹⁶O at O#2", "wavenumber_cm⁻¹": 3534, "shift_cm⁻¹": -11.2}], "anharmonic_in_r²SCAN": {"fundamental_cm⁻¹": 3336, "change_from_the_harmonic_%": -5.9, "first_overtone_cm⁻¹": 6461, "fundamental_with_D_cm⁻¹": 2468, "ratio_of_H's_to_D's": 1.352, "change_in_O#2–H#1_in_Å_and_energy_in_eV": ["-0.255 2.953", "-0.127 0.499", "0.000 0.000", "0.127 0.261", "0.255 0.783", "0.382 1.350", "0.510 1.910"]}, "by_method_cm⁻¹": {"r²SCAN": 3545, "HSE06": 3770, "PBEsol": 3363, "RPBE": 3458}, "methods'_range_as_%_of_their_mean": 11.5}, {"r²SCAN_wavenumber_cm⁻¹": 681, "degeneracy": 1, "lies": "17% above the host's phonon bands", "motion": "H#1 moves across its bond to O#2: a bend, or wag.", "shares_of_its_kinetic_energy": {"H#1": 0.87, "O#2": 0.08}, "moves_for_a_longest_of_1": {"H#1": "0.40 -0.89 0.19", "O#2": "-0.04 0.07 -0.02"}, "direction_of_H#1's_move": "79° from the c axis", "isotopes_in_r²SCAN": [{"change": "D in place of H at H#1", "no_value": "It then mixes with other modes, or no longer counts as local."}, {"change": "¹⁸O in place of ¹⁶O at O#2", "wavenumber_cm⁻¹": 678, "shift_cm⁻¹": -3.0}], "by_method_cm⁻¹": {"r²SCAN": 681, "HSE06": 699, "PBEsol": 701, "RPBE": 703}, "methods'_range_as_%_of_their_mean": 3.1}, {"r²SCAN_wavenumber_cm⁻¹": 668, "degeneracy": 1, "lies": "14% above the host's phonon bands", "motion": "H#1 moves across its bond to O#2: a bend, or wag.", "shares_of_its_kinetic_energy": {"H#1": 0.84, "O#2": 0.1}, "moves_for_a_longest_of_1": {"H#1": "-0.45 -0.01 0.89", "O#2": "0.02 -0.01 -0.09"}, "changes_of_bonds_with_those_moves": {"H#1–Cu#3": 0.22}, "direction_of_H#1's_move": "27° from the c axis", "isotopes_in_r²SCAN": [{"change": "D in place of H at H#1", "no_value": "It then mixes with other modes, or no longer counts as local."}, {"change": "¹⁸O in place of ¹⁶O at O#2", "wavenumber_cm⁻¹": 664, "shift_cm⁻¹": -3.7}], "by_method_cm⁻¹": {"r²SCAN": 668, "HSE06": 676, "PBEsol": 684, "RPBE": 689}, "methods'_range_as_%_of_their_mean": 3.1}, {"r²SCAN_wavenumber_cm⁻¹": 342, "degeneracy": 1, "lies": "in the gap between the host's phonon bands, from 269 to 379 cm⁻¹", "motion": "It's mostly a motion of other atoms, with under a tenth of its kinetic energy on H#1.", "shares_of_its_kinetic_energy": {"O#2": 0.71, "Zn#5": 0.09, "H#1": 0.06, "Cu#3": 0.02}, "moves_for_a_longest_of_1": {"H#1": "-0.53 -0.25 -0.81", "O#2": "-0.68 -0.36 -0.43", "Cu#3": "0.06 0.04 0.00", "O#4": "-0.02 0.00 -0.06", "Zn#5": "0.05 0.03 0.14"}, "changes_of_bonds_with_those_moves": {"H#1–Cu#3": 0.8}, "isotopes_in_r²SCAN": [{"change": "D in place of H at H#1", "wavenumber_cm⁻¹": 331, "shift_cm⁻¹": -10.8, "ratio_of_H's_to_D's": 1.033}, {"change": "¹⁸O in place of ¹⁶O at O#2", "wavenumber_cm⁻¹": 328, "shift_cm⁻¹": -14.0}]}], "light_atoms_in_r²SCAN": [{"atom": "H#1", "neighbours_Å": {"O#2": 0.973, "Cu#3": 1.954}, "angle_between_them_°": 168, "nearest_N_O_or_F_that_it_faces": "O#4, at 2.52 Å from it and 3.34 Å from O#2, with an angle of 143° at the H", "principal_axes": [{"axis": "-0.80 -0.45 -0.38", "force_constant_eV/Å²": 44.0, "own_wavenumber_cm⁻¹": 3444, "quartiles_cm⁻¹": [3550, 3550, 3550]}, {"axis": "-0.44 0.89 -0.14", "force_constant_eV/Å²": 1.58, "own_wavenumber_cm⁻¹": 654, "quartiles_cm⁻¹": [680, 680, 680]}, {"axis": "-0.40 -0.05 0.91", "force_constant_eV/Å²": 1.48, "own_wavenumber_cm⁻¹": 633, "quartiles_cm⁻¹": [670, 670, 670]}], "harmonic_zero_point_energy_saved_by_D_meV": 83}], "bonds_by_method_Å": {"H#1–O#2": {"r²SCAN": 0.973, "HSE06": 0.962, "PBEsol": 0.989, "RPBE": 0.979}, "H#1···O#4": {"r²SCAN": 2.517, "HSE06": 2.46, "PBEsol": 2.505, "RPBE": 2.366}}, "host_crystal": {"primitive_cell_Å": ["3.2354 0.0000 0.0000", "-1.6177 2.8020 0.0000", "0.0000 0.0000 5.2115"], "supercell_matrices": {"72 sites": [[-1, -3, -1], [1, 3, -1], [3, 0, -1]]}}, "run_times": ["r²SCAN relaxation, force constants and local modes, in VASP, in the small cell (73 atoms): 7,502 s on 16 vCPUs (AMD EPYC).", "HSE06 relaxation and displacements, in VASP, in the small cell (73 atoms): 16,246 s on 32 vCPUs (AMD EPYC).", "PBEsol relaxation and displacements, in VASP, in the small cell (73 atoms): 1,306 s on 16 vCPUs (AMD EPYC).", "RPBE relaxation and displacements, in VASP, in the small cell (73 atoms): 1,914 s on 16 vCPUs (AMD EPYC).", "r²SCAN single point at another spin, in VASP, in the small cell (73 atoms): 424 s on 16 vCPUs (AMD EPYC)."]}